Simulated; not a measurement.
{"series": "Clusters of 4 atoms on monolayer WSe₂", "what_changes": "the metal", "about": "These values are gathered from the members' own records, and the series may have further members that aren't given here. A pair of members is compared in the methods that have both. The methods disagree on it if two put it in opposite orders, each by more than any stated margin, and it's otherwise too close to tell if one is within that margin. Signs are counted likewise. A percentage is null where the mean size is within the margin. Agreement between methods doesn't show that they're right.", "quantities": [{"quantity": "heaped less flat, for the whole cluster (positive if flat is lower), in eV", "methods_and_checks": ["Slab DFT in our DFT code, on the lowest flat and heaped clusters that a search with learned potentials and DFT found. Each semilocal method relaxed those, and any hybrid's or VASP's values are single points. A positive binding is a gain. One that breaks or much stretches a bond of the slab counts as reacted, and is used only where no other was found, or where most clusters react. A cluster is heaped if an atom sits on top of others, or stands over 1.2 Å above one and clearly further from the slab, so an upright one counts. Any other is called flat, and can be tilted, puckered or even three-dimensional. Either may be a saddle. This method missed our own marks against measurements. In r²SCAN+rVV10, dimers' binding on metals had a median error of 47% (0.09 eV; always guessing the measured median gives 34%), too strong in 6 of 14, with the right sign in 10 of 11 changes over 0.1 eV. Lone atoms' binding, nearly all on metals, had a median error of 26% (0.53 eV; always guessing the measured median gives 15%), too strong in 21 of 26, with the right sign in 48 of 62 changes over 0.1 eV. Whether the flat cluster of six is the lower gave the observed wetting in 50 of 59 pairs, and wrongly said 'wets' in 9 and 'does not wet' in 0, while guessing that metals alone are wetted gets 50. No nitride, silica or passivated face was among these. The search can miss a form's lowest cluster, and the slab, its mesh or a sheet's cell can be too small. A search of twice the effort from another seed, on 25 random pairs whose surface mostly stays intact, ended over 0.1 eV lower for 8 of 129 structures and as much higher for 1 (by at most 1.2 eV, or 11% of that one's binding against free atoms). It found 6 forms that the first hadn't, and missed 3. With a denser mesh (and a metal one layer thicker) or a wider sheet, the binding per atom of 12 clusters of four against free atoms moved by at most 0.09 eV (2%). Heaped less flat moved by at most 0.11 eV (10% of its mean size), but for one case whose new search missed the lowest heap, by 2.0 eV."], "members": [{"member": "Ag", "r²SCAN+rVV10": -0.14, "PBEsol": -0.19, "HSE06+D3(BJ)": -0.08}, {"member": "Al", "note": "Its own record lists doubts.", "r²SCAN+rVV10": 0.63, "PBEsol": 0.64, "rev-vdW-DF2": 0.68, "HSE06+D3(BJ)": 0.76}, {"member": "Au", "r²SCAN+rVV10": -0.88, "PBEsol": -0.91, "rev-vdW-DF2": -0.8, "HSE06+D3(BJ)": -0.65}, {"member": "Bi", "note": "Its flat form's atoms differ in height by 0.8 Å, so that form isn't a level layer. Its own record lists doubts.", "r²SCAN+rVV10": -1.48, "PBEsol": -1.79, "HSE06+D3(BJ)": -1.47}, {"member": "Co", "note": "Its flat form's atoms differ in height by 1.4 Å, so that form isn't a level layer. A reacted structure lies 2.3 eV lower in r²SCAN+rVV10. Its own record lists doubts.", "r²SCAN+rVV10": -0.42, "HSE06+D3(BJ)": -0.06}, {"member": "Cu", "note": "Its own record lists doubts.", "r²SCAN+rVV10": 0.02, "PBEsol": 0.0, "rev-vdW-DF2": -0.04, "HSE06+D3(BJ)": 0.02}, {"member": "Fe", "note": "Its flat form's atoms differ in height by 1.2 Å, so that form isn't a level layer. Its own record lists doubts.", "r²SCAN+rVV10": -0.39, "PBEsol": -0.72, "rev-vdW-DF2": -0.67, "HSE06+D3(BJ)": -0.3}, {"member": "In", "note": "Its own record lists doubts.", "r²SCAN+rVV10": 0.72, "PBEsol": 0.59, "rev-vdW-DF2": 0.63, "HSE06+D3(BJ)": 0.74}, {"member": "Ir", "note": "Its own record lists doubts.", "r²SCAN+rVV10": -0.71, "PBEsol": -0.89, "rev-vdW-DF2": -0.87, "HSE06+D3(BJ)": -0.8}, {"member": "Mg", "note": "Its own record lists doubts.", "r²SCAN+rVV10": -0.02, "PBEsol": 0.03, "rev-vdW-DF2": 0.08, "HSE06+D3(BJ)": 0.13}, {"member": "Mn", "note": "Its own record lists doubts.", "r²SCAN+rVV10": -0.24, "PBEsol": -0.49, "rev-vdW-DF2": -0.44, "HSE06+D3(BJ)": -0.13}, {"member": "Mo", "note": "A reacted structure lies 3.6 eV lower in r²SCAN+rVV10. Its own record lists doubts.", "r²SCAN+rVV10": -0.32, "PBEsol": -0.5, "rev-vdW-DF2": -0.4, "HSE06+D3(BJ)": -0.3}, {"member": "Nb", "note": "Its own record lists doubts.", "r²SCAN+rVV10": -0.18, "PBEsol": -0.44, "rev-vdW-DF2": -0.2, "HSE06+D3(BJ)": -0.31}, {"member": "Ni", "note": "Its flat form's atoms differ in height by 1.3 Å, so that form isn't a level layer. A reacted structure lies 2.1 eV lower in r²SCAN+rVV10. Its own record lists doubts.", "r²SCAN+rVV10": -0.65, "PBEsol": -1.19, "rev-vdW-DF2": -0.79, "HSE06+D3(BJ)": -0.31}, {"member": "Pd", "note": "Its own record lists doubts.", "r²SCAN+rVV10": -0.19, "PBEsol": 0.1, "rev-vdW-DF2": -0.24, "HSE06+D3(BJ)": 0.2}, {"member": "Pt", "note": "Its own record lists doubts.", "r²SCAN+rVV10": -1.59, "PBEsol": -1.46, "rev-vdW-DF2": -1.41, "HSE06+D3(BJ)": -1.53}, {"member": "Re", "note": "Its own record lists doubts.", "r²SCAN+rVV10": -0.4, "PBEsol": -0.86, "rev-vdW-DF2": -0.58, "HSE06+D3(BJ)": -0.13}, {"member": "Ru", "note": "Its own record lists doubts.", "r²SCAN+rVV10": -0.64, "PBEsol": -1.17, "rev-vdW-DF2": -0.69, "HSE06+D3(BJ)": -0.25}, {"member": "Sb", "note": "Its own record lists doubts.", "r²SCAN+rVV10": -1.63, "PBEsol": -1.87, "rev-vdW-DF2": -1.68, "HSE06+D3(BJ)": -1.53, "r²SCAN+rVV10 in VASP": -1.63}, {"member": "Sn", "note": "Its flat form's atoms differ in height by 1.0 Å, so that form isn't a level layer. Its own record lists doubts.", "r²SCAN+rVV10": 0.75, "PBEsol": 0.74, "HSE06+D3(BJ)": 0.85}, {"member": "Ta", "note": "Its own record lists doubts.", "r²SCAN+rVV10": -0.95, "rev-vdW-DF2": -1.01, "HSE06+D3(BJ)": -0.94}, {"member": "Ti", "note": "Its own record lists doubts.", "r²SCAN+rVV10": -0.53, "PBEsol": -0.47, "rev-vdW-DF2": -0.68, "HSE06+D3(BJ)": -0.27}, {"member": "W", "note": "Its own record lists doubts.", "r²SCAN+rVV10": -0.75, "PBEsol": -1.16, "rev-vdW-DF2": -0.85, "HSE06+D3(BJ)": -0.64}, {"member": "Zn", "r²SCAN+rVV10": -0.21, "PBEsol": -0.22, "rev-vdW-DF2": -0.11, "HSE06+D3(BJ)": 0.0}]}, {"quantity": "binding per atom, against lone adatoms, in eV"}, {"quantity": "energy per atom over the bulk metal, in eV", "methods_and_checks": ["Slab DFT in our DFT code, on the lowest flat and heaped clusters that a search with learned potentials and DFT found. Each semilocal method relaxed those, and any hybrid's or VASP's values are single points. A positive binding is a gain. One that breaks or much stretches a bond of the slab counts as reacted, and is used only where no other was found, or where most clusters react. A cluster is heaped if an atom sits on top of others, or stands over 1.2 Å above one and clearly further from the slab, so an upright one counts. Any other is called flat, and can be tilted, puckered or even three-dimensional. Either may be a saddle. This method missed our own marks against measurements. In r²SCAN+rVV10, dimers' binding on metals had a median error of 47% (0.09 eV; always guessing the measured median gives 34%), too strong in 6 of 14, with the right sign in 10 of 11 changes over 0.1 eV. Lone atoms' binding, nearly all on metals, had a median error of 26% (0.53 eV; always guessing the measured median gives 15%), too strong in 21 of 26, with the right sign in 48 of 62 changes over 0.1 eV. Whether the flat cluster of six is the lower gave the observed wetting in 50 of 59 pairs, and wrongly said 'wets' in 9 and 'does not wet' in 0, while guessing that metals alone are wetted gets 50. No nitride, silica or passivated face was among these. The search can miss a form's lowest cluster, and the slab, its mesh or a sheet's cell can be too small. A search of twice the effort from another seed, on 25 random pairs whose surface mostly stays intact, ended over 0.1 eV lower for 8 of 129 structures and as much higher for 1 (by at most 1.2 eV, or 11% of that one's binding against free atoms). It found 6 forms that the first hadn't, and missed 3. With a denser mesh (and a metal one layer thicker) or a wider sheet, the binding per atom of 12 clusters of four against free atoms moved by at most 0.09 eV (2%). Heaped less flat moved by at most 0.11 eV (10% of its mean size), but for one case whose new search missed the lowest heap, by 2.0 eV."], "members": [{"member": "Ag", "r²SCAN+rVV10": 1.52, "PBEsol": 1.45, "rev-vdW-DF2": 1.3}, {"member": "Al", "note": "Its own record lists doubts.", "r²SCAN+rVV10": 1.72, "PBEsol": 1.64, "rev-vdW-DF2": 1.42}, {"member": "Au", "r²SCAN+rVV10": 1.55, "PBEsol": 1.45, "rev-vdW-DF2": 1.31}, {"member": "Co", "note": "Its flat form's atoms differ in height by 1.4 Å, so that form isn't a level layer. A reacted structure lies 2.3 eV lower in r²SCAN+rVV10. Its own record lists doubts.", "r²SCAN+rVV10": 2.42, "PBEsol": 2.4, "rev-vdW-DF2": 2.33}, {"member": "Cu", "note": "Its own record lists doubts.", "r²SCAN+rVV10": 1.9, "PBEsol": 1.83, "rev-vdW-DF2": 1.63}, {"member": "Fe", "note": "Its flat form's atoms differ in height by 1.2 Å, so that form isn't a level layer. Its own record lists doubts.", "r²SCAN+rVV10": 2.53, "PBEsol": 2.47, "rev-vdW-DF2": 2.33}, {"member": "Ir", "note": "Its own record lists doubts.", "r²SCAN+rVV10": 3.49, "PBEsol": 3.54, "rev-vdW-DF2": 3.35}, {"member": "Mg", "note": "Its own record lists doubts.", "r²SCAN+rVV10": 1.16, "PBEsol": 1.03, "rev-vdW-DF2": 0.87}, {"member": "Mo", "note": "A reacted structure lies 3.6 eV lower in r²SCAN+rVV10. Its own record lists doubts.", "r²SCAN+rVV10": 3.41, "PBEsol": 3.37, "rev-vdW-DF2": 3.24}, {"member": "Nb", "note": "Its own record lists doubts.", "r²SCAN+rVV10": 3.01, "PBEsol": 2.97, "rev-vdW-DF2": 2.9}, {"member": "Ni", "note": "Its flat form's atoms differ in height by 1.3 Å, so that form isn't a level layer. A reacted structure lies 2.1 eV lower in r²SCAN+rVV10. Its own record lists doubts.", "r²SCAN+rVV10": 2.1, "PBEsol": 1.96, "rev-vdW-DF2": 1.93}, {"member": "Pd", "note": "Its own record lists doubts.", "r²SCAN+rVV10": 1.84, "PBEsol": 1.81, "rev-vdW-DF2": 1.71}, {"member": "Pt", "note": "Its own record lists doubts.", "r²SCAN+rVV10": 2.31, "PBEsol": 2.31, "rev-vdW-DF2": 2.17}, {"member": "Re", "note": "Its own record lists doubts.", "r²SCAN+rVV10": 4.23, "PBEsol": 4.1, "rev-vdW-DF2": 3.97}, {"member": "Ru", "note": "Its own record lists doubts.", "r²SCAN+rVV10": 3.27, "PBEsol": 3.26, "rev-vdW-DF2": 3.2}, {"member": "Ta", "note": "Its own record lists doubts.", "r²SCAN+rVV10": 3.56, "PBEsol": 3.4, "rev-vdW-DF2": 3.26}, {"member": "Ti", "note": "Its own record lists doubts.", "r²SCAN+rVV10": 2.12, "PBEsol": 2.13, "rev-vdW-DF2": 2.07}, {"member": "W", "note": "Its own record lists doubts.", "r²SCAN+rVV10": 4.19, "PBEsol": 3.98, "rev-vdW-DF2": 3.85}, {"member": "Zn", "r²SCAN+rVV10": 1.19, "PBEsol": 1.11, "rev-vdW-DF2": 0.81}], "agreement": {"margin": 0.04, "all methods": {"on_each_member's_sign": {"agree": 19, "disagree": 0}, "on_each_pair's_order": {"agree": 162, "disagree": 3, "too_close_to_tell": 6}}, "PBEsol against r²SCAN+rVV10": {"on_each_member's_sign": {"agree": 19, "disagree": 0}, "on_each_pair's_order": {"agree": 164, "disagree": 1, "too_close_to_tell": 6}, "mean_difference": -0.0689, "mean_absolute_difference_as_percent_of_the_mean_size": 3.0, "mean_absolute_difference_in_changes_between_members_as_percent_of_their_mean_size": 6.7}, "rev-vdW-DF2 against r²SCAN+rVV10": {"on_each_member's_sign": {"agree": 19, "disagree": 0}, "on_each_pair's_order": {"agree": 162, "disagree": 2, "too_close_to_tell": 7}, "mean_difference": -0.204, "mean_absolute_difference_as_percent_of_the_mean_size": 8.1, "mean_absolute_difference_in_changes_between_members_as_percent_of_their_mean_size": 10.0}}}]}